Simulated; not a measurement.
{"property": "nucleation of a metal on a surface: a small cluster, flat against heaped", "metal": "Mo", "atoms": 3, "substrate": "hydroxylated α-Al₂O₃(0001), with 15.3 bridging OH per nm²", "series": ["Mo clusters on hydroxylated α-Al₂O₃(0001), with 15.3 bridging OH per nm², by the number of atoms", "Clusters of 3 atoms on hydroxylated α-Al₂O₃(0001), with 15.3 bridging OH per nm², by the metal", "Clusters of 3 Mo atoms, by the substrate"], "slab": "The slab was cut from the bulk crystal, with 4 Al–O₃–Al layers, of which the lowest is held. Each outer Al was replaced by three H. Its back is bare and relaxed. Its cell has 154 atoms.", "method": "Plane-wave PAW DFT, with a dipole correction, a 2×2 k-mesh and 0.03 eV of Gaussian smearing, from which the energies are extrapolated to none. r²SCAN+rVV10 (cutoff 570 eV) chose the structures. PBEsol (510 eV) and rev-vdW-DF2 (510 eV) relaxed those again wherever they give a value, with no wider search. All are on r²SCAN+rVV10's lattice. In the DFT code each final energy had a search for lower electronic states with collinear spins, which doesn't try every magnetic order. There is no spin–orbit, zero-point or thermal term, and no vibrations were calculated. The free atom is in each method's lowest state, which needn't be the real atom's.", "search": "The learned potentials PET-MAD-S v1.6.0 and PET-OMat-S v1.0.0 (with D3) and a third one relaxed 370 random, grown and altered starts, and any that split or came within 4.3 Å of its periodic image was dropped. r²SCAN+rVV10 at 450 eV on a 1×1 k-mesh shifted off Γ began to relax 16 of their low structures, and went on with 6, of which 3 had the full settings. A potential also chose some of the relaxations' steps, but every structure here ends on DFT's own forces (at most 0.06 eV/Å, or 0.08 in the other relaxed methods).", "definitions": "A cluster is heaped if an atom sits on top of others, or stands over 1.2 Å above one and clearly further from the slab, so an upright one counts. Any other is called flat, and can be tilted, puckered or even three-dimensional. Either may be a saddle. One under which a bond of the slab has parted counts apart, as reacted. Reactions, alloying and defects weren't searched for. But for their difference, the energies are of the lower of flat and heaped, and a positive binding is a gain.", "known_errors": "This method missed our own marks against measurements. In r²SCAN+rVV10, dimers' binding on metals had a median error of 47% (0.09 eV; always guessing the measured median gives 34%), too strong in 6 of 14, with the right sign in 10 of 11 changes over 0.1 eV. Lone atoms' binding, nearly all on metals, had a median error of 26% (0.53 eV; always guessing the measured median gives 15%), too strong in 21 of 26, with the right sign in 48 of 62 changes over 0.1 eV. Whether the flat cluster of six is the lower gave the observed wetting in 50 of 59 pairs, and wrongly said 'wets' in 9 and 'does not wet' in 0, while guessing that metals alone are wetted gets 50. No nitride, silica or passivated face was among these. A search of twice the effort from another seed, on 25 random pairs of this sort, ended over 0.1 eV lower for 8 of 129 structures and as much higher for 1 (by at most 1.2 eV, or 11% of that one's binding against free atoms). It found 6 forms that the first hadn't, and missed 3. With a denser mesh (and a metal one layer thicker) or a wider sheet, the binding per atom of 12 clusters of four against free atoms moved by at most 0.09 eV (2%). Heaped less flat moved by at most 0.11 eV (10% of its mean size), but for one case whose new search missed the lowest heap, by 2.0 eV.", "doubts": ["Some of these results are doubtful; see the notes after them."], "note": "Its flat form's atoms differ in height by 1.1 Å, so that form isn't a level layer.", "energies_eV": {"heaped less flat, for the whole cluster (positive if flat is lower)": {"r²SCAN+rVV10": -0.01, "PBEsol": -0.03, "rev-vdW-DF2": -0.05}, "binding per atom, against lone adatoms": {"r²SCAN+rVV10": 1.57, "PBEsol": 2.76, "rev-vdW-DF2": 2.53}, "binding of the last atom, against a lone adatom": {"r²SCAN+rVV10": 1.82, "PBEsol": 3.31, "rev-vdW-DF2": 2.92}, "energy per atom over the bulk metal": {"r²SCAN+rVV10": 3.87, "PBEsol": 3.93, "rev-vdW-DF2": 3.71}, "binding per atom, against free atoms": {"r²SCAN+rVV10": 2.11, "PBEsol": 3.19, "rev-vdW-DF2": 3.05}}, "agreement_on_the_sign": {"heaped less flat, for the whole cluster (positive if flat is lower)": "too close to tell, as a value is within 0.05 eV of zero", "binding per atom, against lone adatoms": "all 3 methods agree"}, "structures_in_r²SCAN+rVV10": {"surface_cell_ang": [[12.58, 0.0], [-6.29, 10.89]], "flat": {"shape": "planar", "raised_atoms": 0, "distances_between_neighbours_ang": [2.16, 2.23, 2.3], "each_atom's_nearest_in_the_slab_ang": ["O 2.18", "O 2.24", "H 2.66"], "heights_over_the_clean_slab's_highest_atom_but_H_ang": [2.02, 2.21, 3.15], "largest_move_of_a_slab_atom_but_H_ang": 0.08, "bader_charge_e": 0.17, "atoms'_Hirshfeld_moments_muB": [0.1, 1.5, 0.1], "moment_of_the_cell_muB": 2.0, "highest_filled_and_lowest_empty_level_on_the_mesh_from_the_vacuum_eV": [-3.36, -2.68], "binding_within_the_cluster_lifted_off_and_frozen_eV": 4.0, "binding_of_that_frozen_cluster_to_the_slab_eV": 2.33, "distance_to_its_periodic_image_ang": 10.5, "atoms_from_its_middle_ang": ["Mo 0.35 -1.16 -0.44", "Mo 0.68 1.11 -0.25", "Mo -1.04 0.05 0.69"], "nearest_slab_atoms_ang": ["O -0.22 -1.01 -2.53", "O 0.61 1.64 -2.43", "H 1.35 2.28 -2.52", "H -1.12 -0.63 -2.58", "H -1.80 1.20 -1.59", "H -1.00 -3.22 -1.59", "H 2.66 -0.21 -1.60", "O 1.42 -3.02 -2.45", "H 2.20 -2.43 -2.47", "O 2.48 -0.40 -2.53", "H -0.95 3.37 -1.59", "H -2.86 -1.33 -1.58", "Al 0.98 0.09 -3.42", "H 3.65 1.82 -1.60"]}, "heaped": {"shape": "planar", "raised_atoms": 2, "distances_between_neighbours_ang": [2.12, 2.23, 2.3], "each_atom's_nearest_in_the_slab_ang": ["O 2.16, O 2.32, H 2.44", "H 3.21", "H 3.34"], "heights_over_the_clean_slab's_highest_atom_but_H_ang": [1.83, 3.67, 3.61], "largest_move_of_a_slab_atom_but_H_ang": 0.17, "bader_charge_e": 0.08, "atoms'_Hirshfeld_moments_muB": [0.8, -0.4, -0.3], "moment_of_the_cell_muB": 0.0, "highest_filled_and_lowest_empty_level_on_the_mesh_from_the_vacuum_eV": [-3.48, -2.54], "binding_within_the_cluster_lifted_off_and_frozen_eV": 4.04, "binding_of_that_frozen_cluster_to_the_slab_eV": 2.3, "distance_to_its_periodic_image_ang": 10.7, "atoms_from_its_middle_ang": ["Mo -0.38 0.42 -1.21", "Mo -0.69 -0.80 0.63", "Mo 1.08 0.37 0.57"], "nearest_slab_atoms_ang": ["O 0.17 -0.44 -3.11", "O -1.41 1.55 -2.95", "H -2.27 -0.80 -2.16", "H 1.01 0.07 -3.24", "H 1.35 2.32 -2.18", "H -2.22 2.05 -2.80", "O 1.17 2.19 -3.12", "O -2.43 -0.87 -3.13", "Al -1.30 0.05 -4.34", "H 2.94 -0.12 -2.16"]}}, "lone_adatom": {"binding_against_the_free_atom_eV": {"r²SCAN+rVV10": 0.55, "PBEsol": 0.43, "rev-vdW-DF2": 0.52}, "in_r²SCAN+rVV10": {"each_atom's_nearest_in_the_slab_ang": ["O 2.47, H 2.81, H 2.81"], "heights_over_the_clean_slab's_highest_atom_but_H_ang": [2.45], "largest_move_of_a_slab_atom_but_H_ang": 0.04, "bader_charge_e": 0.06, "atoms'_Hirshfeld_moments_muB": [5.6], "moment_of_the_cell_muB": 6.0, "highest_filled_and_lowest_empty_level_on_the_mesh_from_the_vacuum_eV": [-3.57, -1.85]}}, "free_atom's_unpaired_electrons": {"r²SCAN+rVV10": 6.0, "PBEsol": 6.0, "rev-vdW-DF2": 6.0, "HSE06+D3(BJ)": 6.0}, "bulk_metal_cohesive_energy_eV": {"r²SCAN+rVV10": 5.99, "PBEsol": 7.12, "rev-vdW-DF2": 6.76}, "clean_slab_in_r²SCAN+rVV10": {"band_edges_from_the_vacuum_on_a_3x3_mesh_through_Gamma_eV": [-5.57, -0.57]}, "other_runs": "Those of the lone adatom, the clean slab and the other references are in this pair's record of two atoms, and each smaller cluster's in its own.", "notes_on_the_results": {"doubts": ["With 1 Mo a reacted structure lies lower in r²SCAN+rVV10, so the intact ones that the energies use are only metastable."]}, "run_times": ["relaxations with a learned potential, and not DFT, 4 runs (157 atoms): 1 to 21 s each on one shared H100.", "search for a cluster's structures on the learned potential PET-MAD-S v1.6.0 (157 atoms): 1,148 s on 8 vCPUs (AMD EPYC).", "search for a cluster's structures on the learned potential PET-OMat-S v1.0.0 (157 atoms): 1,808 s on 8 vCPUs (AMD EPYC).", "r²SCAN+rVV10 points of a first look at a cluster, in the DFT code, 9 runs (157 atoms): 330 to 777 s each on 8 vCPUs (AMD EPYC, Intel Xeon).", "r²SCAN+rVV10 points of a first look at a cluster (first steps chosen on PET-OMat-S v1.0.0, corrected to them), in the DFT code, 4 runs (157 atoms): 535 to 721 s each on 8 vCPUs (Intel Xeon).", "r²SCAN+rVV10 points of a first look at a cluster (first steps chosen on PET-MAD-S v1.6.0, corrected to them), in the DFT code, 3 runs (157 atoms): 370 to 925 s each on 8 vCPUs (AMD EPYC, Intel Xeon).", "r²SCAN+rVV10 points that relax a cluster, in the DFT code, 4 runs (157 atoms): 427 to 1,300 s each on 8 vCPUs (AMD EPYC, Intel Xeon).", "r²SCAN+rVV10 points that relax a cluster (first steps chosen on PET-MAD-S v1.6.0, corrected to them), in the DFT code, 2 runs (157 atoms): 208 to 497 s each on 8 vCPUs (AMD EPYC, Intel Xeon).", "r²SCAN+rVV10 points that relax a cluster, with the search for lower states (first steps chosen on PET-MAD-S v1.6.0, corrected to them), in the DFT code, 2 runs (157 atoms): 646 to 882 s each on 16 vCPUs (AMD EPYC).", "r²SCAN+rVV10 points that relax a cluster, with the search for lower states, in the DFT code (157 atoms): 635 s on 16 vCPUs (AMD EPYC).", "PBEsol points that relax a cluster, with the search for lower states (first steps chosen on PET-MAD-S v1.6.0, corrected to them), in the DFT code, 2 runs (157 atoms): 403 to 759 s each on 16 vCPUs (AMD EPYC, Intel Xeon).", "rev-vdW-DF2 points that relax a cluster, with the search for lower states (first steps chosen on PET-MAD-S v1.6.0, corrected to them), in the DFT code, 2 runs (157 atoms): 513 to 641 s each on 16 vCPUs (AMD EPYC).", "r²SCAN+rVV10 single points of a cluster lifted off its slab, with the search for lower states, in the DFT code, 2 runs (3 atoms): 85 to 165 s each on 8 vCPUs (AMD EPYC, Intel Xeon)."]}